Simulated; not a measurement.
{"material": "Fm-3m Th(100) on P6₃/mmc BN(0001)", "family": "metals on semiconductors and insulators", "design": {"substrate": "BN", "film": "Th", "fit": 1}, "method": "One abrupt interface between two stoichiometric slabs in vacuum, at 0 K, with the film strained to the substrate. Indices are on the axes of each space group's standard setting. Each crystal was relaxed beforehand in r²SCAN+rVV10 in VASP. The learned potential PET-MAD ranked its faces and endings, and with D3 chose the arrangement, and but for magnetic metals and some other magnets set the film's thinning and inner displacements and each slab's far face, which DFT holds as they are. r²SCAN+rVV10 in our DFT code (PAW, 480 eV, dipole correction) relaxed up to 6 Å on each side of the interface, and the same atoms of each slab alone, for up to three pairs of endings. The values are those of the pair with the highest work of separation less the cost of its two cuts, which is the potential's less what the bare slabs gain in DFT. Band edges are those of the unstrained bulk crystals in HSE06, plus any spin–orbit shift from r²SCAN in VASP, lined up by the atoms' potentials in each slab's middle, and followed to the interface along any field there.", "check_against_measurements": {"summary": "The barriers were compared with published measurements on 249 pairs, whatever face was measured and with a pair's two barriers related by its measured gap, and were 0.45 eV off for electrons and 0.53 for holes (root mean square), with the largest misses on wide gaps. Their differences between two substrates under one metal beat predicting none, though for electrons only narrowly without the gaps of over 5 eV, but those between two metals on one substrate didn't: they were 0.44 eV off against 0.38, though 70% of those measured at 0.2 eV or more had the right sign. The works were compared with those of 62 pairs, mostly from liquid drops on ceramics or glass and then raised by 28% (the median by which the solid metals' calculated surface energies exceed their liquids' measured surface tensions), and were 0.76 J/m² too high on average, most of all on nitrides, SiC and diamond, and their differences were worse than predicting none (1.04 against 0.54 J/m²). The dipole is unchecked. Where two metals' barriers were calculated to differ by 0.65 eV or more, the measured difference was typically a third of that, so a ranking of metals is the calculation's, and may not hold in real contacts. The 25 electron barriers that were calculated at 0.6 eV or less, with 1.5 eV or more for holes, were 0.5 eV too low on average. About a fifth of the library was added after this comparison: most of its magnets, ordered alloys and semimetals, every crystal of over 24 atoms, and those with Pr, Nd or a noble gas. Eleven electron barriers with those metals, seven of them Cr's, were then 0.77 eV off, or 0.43 without Cr on BN, which was 2.2 eV too low. Three more were stopped unfinished.", "properties": {"electron barrier": {"bar": "missed, with an error in a change of substrate of 0.63 eV, against a bar of 0.40 and 1.31 for predicting no change", "least_change_taken_as_resolved": "0.65 eV"}, "hole barrier": {"bar": "missed, with an error in a change of substrate of 0.80 eV, against a bar of 0.40 and 1.71 for predicting no change", "least_change_taken_as_resolved": "0.8 eV"}}, "failed": {"a barrier's change between two metals on one substrate": "an error of 0.44 eV, against a bar of 0.40 and 0.38 for predicting no change", "work of separation": "an error in a change of 1.04 J/m², against a bar of 0.45 and 0.54 for predicting no change"}}, "known_limit": "Against measurements of liquid metals on crystals with a gap, this method's works of separation did worse than predicting no change. They are those of ideal, clean faces, and can be many times the measured ones, above all on diamond, SiC and nitrides.", "warnings": ["Nothing tests how far the two crystals would react in time, or whether this interface could be grown. Other faces, endings or oxygen contents can give very different values."], "caution": "Some of these results are doubtful; see the notes after them.", "substrate": {"formula": "BN", "space_group": "P6_3/mmc", "lattice_lengths_A": [2.502, 2.502, 6.471], "face": "(0001)", "cells_in_the_ending": 1, "outer_planes_before_relaxing": "BN, BN at 3.2 Å", "on_the_relaxed_bare_face": "each element's outermost atom lies at a depth of 0.0 Å for B and 0.0 Å for N", "hse06_gap_eV": 5.52, "r2scan_rvv10_gap_without_spin_orbit_coupling_eV": 4.72, "spin_orbit_coupling_included": false, "bare_ionisation_energy_eV": 6.59, "bare_electron_affinity_eV": 1.07}, "film": {"formula": "Th", "space_group": "Fm-3m", "lattice_lengths_A": [5.022, 5.022, 5.022], "face": "(100)", "cells_in_the_ending": 1, "outer_planes_before_relaxing": "Th, Th at 2.5 Å", "note": "The lattice lengths are the unstrained crystal's, and the bare levels the strained film's.", "bare_work_function_eV": 3.65}, "fit": "7 cells of Th(100) on 16 of BN(0001), with [001] along [11-20], in 86.8 Å² and 227 atoms; the film is strained by −0.3% and −1.4% in the plane and +2.2% along its normal", "values": {"electron_barrier_eV": 1.26, "hole_barrier_eV": 4.26, "work_of_separation_J_per_m2": 0.35, "shortest_distance_across_A": 3.62, "interface_dipole_eV": 1.32}, "standard_errors": {}, "definitions": {"electron_barrier_eV": "The substrate's conduction edge less the Fermi level.", "hole_barrier_eV": "The Fermi level less the substrate's valence edge.", "work_of_separation_J_per_m2": "The energy to part the interface into two relaxed slabs, with the film still strained.", "shortest_distance_across_A": "The shortest distance between an atom of the substrate and one of the film.", "interface_dipole_eV": "How far joining raises the film's levels against the substrate's, from where a common vacuum level puts them."}, "search": ["the learned potential PET-MAD, with D3's dispersion, relaxed 32 placings, and has a work of separation of 0.18 J/m² for this one", "BN ends, before relaxing and in one cell of its face, in BN, BN at 3.2 Å"], "other_endings": [], "bonding": "shortest distance across 3.62 Å (Th–N, the film's atom first); contacts within 1.17 times their covalent radii and 0.7 Å of both atoms' shortest: none", "structure": {"cell_A": [[-5.005, 0.0, 0.0], [-2.502, -17.336, 0.0], [0.0, 0.0, 43.2]], "symbols": "B N B N B N B N B N B N B N B N B N B N B N B N B N B N B N B N B N B N B N B N B N B N B N B N B N B N B N B N B N B N B N B N B N B N B N B N B N B N B N B N B N B N B N B N B N B N B N B N B N B N B N B N B N B N B N B N B N B N B N B N B N B N B N B N B N B N B N B N B N B N B N B N B N B N B N B N B N B N B N B N B N B N B N B N B N B N B N B N B N B N B N B N B N B N B N B N Th Th Th Th Th Th Th Th Th Th Th Th Th Th Th Th Th Th Th Th Th Th Th Th Th Th Th Th Th Th Th Th Th Th Th", "substrate_atoms": 192, "positions_from_the_learned_potential_A": [[-6.24, -13.72, 6.76], [-4.99, -14.45, 6.76], [-5.01, -14.46, 10.08], [-6.27, -13.73, 10.08], [-6.26, -13.72, 13.45], [-5.0, -14.45, 13.45], [-5.0, -14.45, 16.69], [-6.26, -13.72, 16.69], [-6.25, -13.72, 20.04], [-5.0, -14.44, 20.03], [-5.0, -14.45, 23.25], [-6.25, -13.73, 23.26], [-3.74, -13.72, 6.76], [-2.49, -14.45, 6.76], [-2.51, -14.46, 10.08], [-3.76, -13.73, 10.08], [-3.75, -13.72, 13.45], [-2.5, -14.45, 13.45], [-2.5, -14.45, 16.69], [-3.75, -13.72, 16.69], [-3.75, -13.72, 20.04], [-2.5, -14.44, 20.04], [-2.5, -14.45, 23.24], [-3.75, -13.73, 23.25], [-4.99, -11.56, 6.76], [-3.74, -12.28, 6.76], [-3.76, -12.29, 10.08], [-5.01, -11.57, 10.08], [-5.0, -11.56, 13.45], [-3.75, -12.28, 13.45], [-3.75, -12.28, 16.69], [-5.0, -11.56, 16.69], [-5.0, -11.55, 20.05], [-3.75, -12.28, 20.06], [-3.75, -12.28, 23.28], [-5.0, -11.56, 23.33], [-6.24, -9.39, 6.76], [-4.99, -10.11, 6.76], [-5.01, -10.12, 10.08], [-6.27, -9.4, 10.08], [-6.26, -9.39, 13.45], [-5.0, -10.11, 13.45], [-5.0, -10.11, 16.69], [-6.26, -9.39, 16.69], [-6.25, -9.39, 20.06], [-5.0, -10.11, 20.06], [-5.0, -10.11, 23.32], [-6.25, -9.39, 23.3], [-2.49, -11.56, 6.76], [-6.24, -12.28, 6.76], [-6.27, -12.29, 10.08], [-2.51, -11.57, 10.08], [-2.5, -11.56, 13.45], [-6.26, -12.28, 13.45], [-6.26, -12.28, 16.69], [-2.5, -11.56, 16.69], [-2.49, -11.55, 20.06], [-6.25, -12.28, 20.06], [-6.26, -12.28, 23.28], [-2.5, -11.56, 23.24], [-3.74, -9.39, 6.76], [-2.49, -10.11, 6.76], [-2.51, -10.12, 10.08], [-3.76, -9.4, 10.08], [-3.75, -9.39, 13.45], [-2.5, -10.11, 13.45], [-2.5, -10.11, 16.69], [-3.75, -9.39, 16.69], [-3.75, -9.39, 20.06], [-2.49, -10.11, 20.07], [-2.5, -10.12, 23.28], [-3.75, -9.39, 23.29], [-4.99, -7.22, 6.76], [-3.74, -7.95, 6.76], [-3.76, -7.96, 10.08], [-5.01, -7.23, 10.08], [-5.0, -7.22, 13.45], [-3.75, -7.95, 13.45], [-3.75, -7.95, 16.69], [-5.0, -7.22, 16.69], [-5.0, -7.22, 20.04], [-3.75, -7.94, 20.06], [-3.75, -7.95, 23.27], [-5.0, -7.22, 23.3], [-2.49, -7.22, 6.76], [-1.23, -7.95, 6.76], [-1.26, -7.96, 10.08], [-2.51, -7.23, 10.08], [-2.5, -7.22, 13.45], [-1.25, -7.95, 13.45], [-1.25, -7.95, 16.69], [-2.5, -7.22, 16.69], [-2.5, -7.22, 20.05], [-1.24, -7.94, 20.06], [-1.25, -7.95, 23.28], [-2.5, -7.23, 23.22], [-3.74, -5.06, 6.76], [-2.49, -5.78, 6.76], [-2.51, -5.79, 10.08], [-3.76, -5.07, 10.08], [-3.75, -5.06, 13.45], [-2.5, -5.78, 13.45], [-2.5, -5.78, 16.69], [-3.75, -5.06, 16.69], [-3.75, -5.05, 20.02], [-2.5, -5.78, 20.04], [-2.5, -5.78, 23.21], [-3.75, -5.06, 23.21], [-4.99, -2.89, 6.76], [-3.74, -3.61, 6.76], [-3.76, -3.62, 10.08], [-5.01, -2.9, 10.08], [-5.0, -2.89, 13.45], [-3.75, -3.61, 13.45], [-3.75, -3.61, 16.69], [-5.0, -2.89, 16.69], [-5.0, -2.89, 20.01], [-3.75, -3.61, 20.02], [-3.75, -3.61, 23.2], [-5.0, -2.89, 23.21], [-1.23, -5.06, 6.76], [-4.99, -5.78, 6.76], [-5.01, -5.79, 10.08], [-1.26, -5.07, 10.08], [-1.25, -5.06, 13.45], [-5.0, -5.78, 13.45], [-5.0, -5.78, 16.69], [-1.25, -5.06, 16.69], [-1.25, -5.05, 20.02], [-5.0, -5.78, 20.04], [-5.0, -5.78, 23.24], [-1.25, -5.06, 23.22], [-2.49, -2.89, 6.76], [-1.23, -3.61, 6.76], [-1.26, -3.62, 10.08], [-2.51, -2.9, 10.08], [-2.5, -2.89, 13.45], [-1.25, -3.61, 13.45], [-1.25, -3.61, 16.69], [-2.5, -2.89, 16.69], [-2.5, -2.89, 20.01], [-1.25, -3.61, 20.02], [-1.25, -3.61, 23.21], [-2.5, -2.89, 23.2], [-3.74, -0.72, 6.76], [-2.49, -1.44, 6.76], [-2.51, -1.45, 10.08], [-3.76, -0.73, 10.08], [-3.75, -0.72, 13.45], [-2.5, -1.44, 13.45], [-2.5, -1.44, 16.69], [-3.75, -0.72, 16.69], [-3.75, -0.72, 20.01], [-2.5, -1.44, 20.01], [-2.5, -1.45, 23.22], [-3.75, -0.72, 23.23], [-1.23, -0.72, 6.76], [-4.99, -1.44, 6.76], [-5.01, -1.45, 10.08], [-1.26, -0.73, 10.08], [-1.25, -0.72, 13.45], [-5.0, -1.44, 13.45], [-5.0, -1.44, 16.69], [-1.25, -0.72, 16.69], [-1.25, -0.72, 20.01], [-5.0, -1.44, 20.01], [-5.0, -1.45, 23.22], [-1.25, -0.72, 23.23], [-4.99, -15.89, 6.76], [-3.74, -16.61, 6.76], [-3.76, -16.62, 10.08], [-5.01, -15.9, 10.08], [-5.0, -15.89, 13.45], [-3.75, -16.61, 13.45], [-3.75, -16.61, 16.69], [-5.0, -15.89, 16.69], [-5.0, -15.89, 20.02], [-3.75, -16.61, 20.02], [-3.75, -16.62, 23.24], [-5.0, -15.89, 23.26], [-2.49, -15.89, 6.76], [-6.24, -16.61, 6.76], [-6.27, -16.62, 10.08], [-2.51, -15.9, 10.08], [-2.5, -15.89, 13.45], [-6.26, -16.61, 13.45], [-6.26, -16.61, 16.69], [-2.5, -15.89, 16.69], [-2.5, -15.89, 20.02], [-6.25, -16.61, 20.02], [-6.25, -16.62, 23.24], [-2.5, -15.89, 23.22], [-4.93, -6.89, 36.44], [-2.42, -6.89, 34.08], [-4.92, -6.9, 31.65], [-2.42, -6.91, 29.2], [-4.94, -6.88, 26.79], [-2.43, -9.36, 36.44], [-4.92, -9.37, 34.08], [-2.42, -9.37, 31.65], [-4.92, -9.36, 29.2], [-2.43, -9.39, 26.75], [-2.43, -14.32, 36.44], [-4.92, -14.32, 34.08], [-2.42, -14.33, 31.65], [-4.92, -14.3, 29.27], [-2.43, -14.41, 26.83], [-4.93, -11.84, 36.44], [-2.42, -11.84, 34.08], [-4.92, -11.85, 31.65], [-2.42, -11.82, 29.23], [-4.94, -11.93, 26.87], [-4.93, -1.93, 36.44], [-2.42, -1.94, 34.08], [-4.92, -1.94, 31.65], [-2.42, -1.96, 29.27], [-4.94, -1.84, 26.83], [-4.93, -16.79, 36.44], [-7.42, -16.8, 34.08], [-4.92, -16.8, 31.65], [-7.43, -16.8, 29.29], [-4.94, -16.79, 26.97], [-2.43, -4.41, 36.44], [-4.92, -4.41, 34.08], [-2.42, -4.42, 31.65], [-4.92, -4.42, 29.22], [-2.43, -4.32, 26.86]], "relaxed_positions_A": [[-6.24, -13.72, 6.76], [-4.99, -14.45, 6.76], [-5.01, -14.46, 10.08], [-6.27, -13.73, 10.08], [-6.26, -13.72, 13.45], [-5.0, -14.45, 13.45], [-5.0, -14.45, 16.69], [-6.26, -13.72, 16.69], [-6.25, -13.72, 19.94], [-5.0, -14.44, 19.94], [-5.0, -14.45, 23.24], [-6.25, -13.73, 23.23], [-3.74, -13.72, 6.76], [-2.49, -14.45, 6.76], [-2.51, -14.46, 10.08], [-3.76, -13.73, 10.08], [-3.75, -13.72, 13.45], [-2.5, -14.45, 13.45], [-2.5, -14.45, 16.69], [-3.75, -13.72, 16.69], [-3.75, -13.72, 19.94], [-2.5, -14.44, 19.94], [-2.5, -14.45, 23.2], [-3.75, -13.73, 23.22], [-4.99, -11.56, 6.76], [-3.74, -12.28, 6.76], [-3.76, -12.29, 10.08], [-5.01, -11.57, 10.08], [-5.0, -11.56, 13.45], [-3.75, -12.28, 13.45], [-3.75, -12.28, 16.69], [-5.0, -11.56, 16.69], [-5.01, -11.55, 19.96], [-3.76, -12.28, 19.95], [-3.75, -12.29, 23.25], [-5.0, -11.56, 23.3], [-6.24, -9.39, 6.76], [-4.99, -10.11, 6.76], [-5.01, -10.12, 10.08], [-6.27, -9.4, 10.08], [-6.26, -9.39, 13.45], [-5.0, -10.11, 13.45], [-5.0, -10.11, 16.69], [-6.26, -9.39, 16.69], [-6.26, -9.39, 19.96], [-5.01, -10.11, 19.96], [-5.0, -10.12, 23.29], [-6.26, -9.4, 23.27], [-2.49, -11.56, 6.76], [-6.24, -12.28, 6.76], [-6.27, -12.29, 10.08], [-2.51, -11.57, 10.08], [-2.5, -11.56, 13.45], [-6.26, -12.28, 13.45], [-6.26, -12.28, 16.69], [-2.5, -11.56, 16.69], [-2.5, -11.55, 19.96], [-6.26, -12.28, 19.95], [-6.26, -12.29, 23.25], [-2.5, -11.56, 23.21], [-3.74, -9.39, 6.76], [-2.49, -10.11, 6.76], [-2.51, -10.12, 10.08], [-3.76, -9.4, 10.08], [-3.75, -9.39, 13.45], [-2.5, -10.11, 13.45], [-2.5, -10.11, 16.69], [-3.75, -9.39, 16.69], [-3.76, -9.39, 19.96], [-2.5, -10.11, 19.96], [-2.5, -10.12, 23.24], [-3.75, -9.4, 23.26], [-4.99, -7.22, 6.76], [-3.74, -7.95, 6.76], [-3.76, -7.96, 10.08], [-5.01, -7.23, 10.08], [-5.0, -7.22, 13.45], [-3.75, -7.95, 13.45], [-3.75, -7.95, 16.69], [-5.0, -7.22, 16.69], [-5.0, -7.22, 19.95], [-3.75, -7.94, 19.96], [-3.75, -7.95, 23.27], [-5.01, -7.23, 23.3], [-2.49, -7.22, 6.76], [-1.23, -7.95, 6.76], [-1.26, -7.96, 10.08], [-2.51, -7.23, 10.08], [-2.5, -7.22, 13.45], [-1.25, -7.95, 13.45], [-1.25, -7.95, 16.69], [-2.5, -7.22, 16.69], [-2.5, -7.22, 19.96], [-1.25, -7.94, 19.96], [-1.26, -7.95, 23.27], [-2.5, -7.23, 23.22], [-3.74, -5.06, 6.76], [-2.49, -5.78, 6.76], [-2.51, -5.79, 10.08], [-3.76, -5.07, 10.08], [-3.75, -5.06, 13.45], [-2.5, -5.78, 13.45], [-2.5, -5.78, 16.69], [-3.75, -5.06, 16.69], [-3.75, -5.05, 19.94], [-2.5, -5.78, 19.94], [-2.5, -5.79, 23.22], [-3.75, -5.06, 23.22], [-4.99, -2.89, 6.76], [-3.74, -3.61, 6.76], [-3.76, -3.62, 10.08], [-5.01, -2.9, 10.08], [-5.0, -2.89, 13.45], [-3.75, -3.61, 13.45], [-3.75, -3.61, 16.69], [-5.0, -2.89, 16.69], [-5.01, -2.89, 19.93], [-3.75, -3.61, 19.93], [-3.75, -3.61, 23.21], [-5.0, -2.89, 23.2], [-1.23, -5.06, 6.76], [-4.99, -5.78, 6.76], [-5.01, -5.79, 10.08], [-1.26, -5.07, 10.08], [-1.25, -5.06, 13.45], [-5.0, -5.78, 13.45], [-5.0, -5.78, 16.69], [-1.25, -5.06, 16.69], [-1.25, -5.05, 19.94], [-5.0, -5.78, 19.94], [-5.0, -5.78, 23.25], [-1.25, -5.06, 23.22], [-2.49, -2.89, 6.76], [-1.23, -3.61, 6.76], [-1.26, -3.62, 10.08], [-2.51, -2.9, 10.08], [-2.5, -2.89, 13.45], [-1.25, -3.61, 13.45], [-1.25, -3.61, 16.69], [-2.5, -2.89, 16.69], [-2.5, -2.89, 19.93], [-1.25, -3.61, 19.93], [-1.25, -3.61, 23.21], [-2.5, -2.89, 23.18], [-3.74, -0.72, 6.76], [-2.49, -1.44, 6.76], [-2.51, -1.45, 10.08], [-3.76, -0.73, 10.08], [-3.75, -0.72, 13.45], [-2.5, -1.44, 13.45], [-2.5, -1.44, 16.69], [-3.75, -0.72, 16.69], [-3.76, -0.72, 19.92], [-2.5, -1.44, 19.92], [-2.5, -1.45, 23.19], [-3.75, -0.73, 23.18], [-1.23, -0.72, 6.76], [-4.99, -1.44, 6.76], [-5.01, -1.45, 10.08], [-1.26, -0.73, 10.08], [-1.25, -0.72, 13.45], [-5.0, -1.44, 13.45], [-5.0, -1.44, 16.69], [-1.25, -0.72, 16.69], [-1.25, -0.72, 19.92], [-5.01, -1.44, 19.92], [-5.0, -1.45, 23.18], [-1.25, -0.73, 23.18], [-4.99, -15.89, 6.76], [-3.74, -16.61, 6.76], [-3.76, -16.62, 10.08], [-5.01, -15.9, 10.08], [-5.0, -15.89, 13.45], [-3.75, -16.61, 13.45], [-3.75, -16.61, 16.69], [-5.0, -15.89, 16.69], [-5.01, -15.89, 19.93], [-3.76, -16.61, 19.92], [-3.75, -16.62, 23.19], [-5.0, -15.9, 23.22], [-2.49, -15.89, 6.76], [-6.24, -16.61, 6.76], [-6.27, -16.62, 10.08], [-2.51, -15.9, 10.08], [-2.5, -15.89, 13.45], [-6.26, -16.61, 13.45], [-6.26, -16.61, 16.69], [-2.5, -15.89, 16.69], [-2.5, -15.89, 19.93], [-6.26, -16.61, 19.92], [-6.25, -16.62, 23.19], [-2.5, -15.9, 23.17], [-4.94, -6.87, 36.68], [-2.43, -6.88, 34.32], [-4.93, -6.88, 31.89], [-2.43, -6.86, 29.38], [-4.93, -6.92, 26.92], [-2.44, -9.35, 36.68], [-4.93, -9.36, 34.32], [-2.43, -9.36, 31.89], [-4.93, -9.37, 29.4], [-2.43, -9.36, 26.91], [-2.44, -14.3, 36.68], [-4.93, -14.31, 34.32], [-2.43, -14.31, 31.89], [-4.93, -14.31, 29.39], [-2.43, -14.3, 26.9], [-4.94, -11.83, 36.68], [-2.43, -11.83, 34.32], [-4.93, -11.84, 31.89], [-2.43, -11.85, 29.39], [-4.93, -11.83, 26.91], [-4.94, -1.92, 36.68], [-2.43, -1.93, 34.32], [-4.93, -1.93, 31.89], [-2.43, -1.93, 29.37], [-4.93, -1.94, 26.89], [-4.94, -16.78, 36.68], [-7.43, -16.79, 34.32], [-4.93, -16.79, 31.89], [-7.43, -16.79, 29.38], [-4.93, -16.75, 26.9], [-2.44, -4.4, 36.68], [-4.93, -4.4, 34.32], [-2.43, -4.41, 31.89], [-4.93, -4.39, 29.38], [-2.43, -4.4, 26.88]], "largest_force_eV_per_A": 0.099}, "notes_on_the_results": {"warnings": ["Relaxation hadn't settled in the joined cell (0.10 eV/Å)."]}, "run_times": ["structure search with the learned potential PET-MAD and D3 (227 atoms): 1,063 s on 16 vCPUs (AMD EPYC).", "r²SCAN+rVV10 potentials and edges of a bulk crystal in our DFT code (4 atoms): 3 s on 16 vCPUs (AMD EPYC).", "HSE06 band edges of a bulk crystal in our DFT code (4 atoms): 4 s on 16 vCPUs (AMD EPYC).", "r²SCAN+rVV10 relaxation of a slab in our DFT code, 4 runs (35 to 227 atoms): 147 to 4,503 s each on 16 vCPUs (AMD EPYC).", "r²SCAN+rVV10 single point of a slab in our DFT code, 2 runs (35 to 227 atoms): 110 to 2,872 s each on 16 vCPUs (AMD EPYC).", "r²SCAN+rVV10 relaxation of a slab in our DFT code (192 atoms): 107 s on 16 vCPUs (AMD EPYC).", "r²SCAN+rVV10 single point of a slab in our DFT code (192 atoms): 130 s on 16 vCPUs (AMD EPYC)."]}